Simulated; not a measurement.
{"material": "F-43m ZnS(100) on Cmcm Ta₃N₅(110)", "family": "junctions of semiconductors and insulators", "design": {"substrate": "Ta3N5", "film": "ZnS", "fit": 1}, "method": "One abrupt interface between two stoichiometric slabs in vacuum, at 0 K, with the film strained to the substrate. Indices are on the axes of each space group's standard setting. Each crystal was relaxed beforehand in r²SCAN+rVV10 in VASP. The learned potential PET-MAD ranked its faces and endings, and with D3 chose the arrangement, and but for magnetic metals and some other magnets set the film's thinning and inner displacements and each slab's far face, which DFT holds as they are. r²SCAN+rVV10 in our DFT code (PAW, 480 eV, dipole correction) relaxed up to 6 Å on each side of the interface, and the same atoms of each slab alone, for up to three pairs of endings. The values are those of the pair with the highest work of separation less the cost of its two cuts, which is the potential's less what the bare slabs gain in DFT. Band edges are those of the unstrained bulk crystals in HSE06, plus any spin–orbit shift from r²SCAN in VASP, lined up by the atoms' potentials in each slab's middle, and followed to the interface along any field there.", "check_against_measurements": {"summary": "The valence offsets were compared with published measurements on 103 pairs, whatever face was measured, and the conduction offsets on 40, many of them derived from measured gaps. They were 0.91 and 0.93 eV off (root mean square). Half of the valence offsets were within 0.38 eV, but 19 missed by over 1 eV, and the worst by 3.9 eV. Sorted afterwards, those with a face that is said to be made neutral by a partly filled plane, or with a warning of a field, did no better than predicting no change, and those with a gap of over 6 eV were about 1.2 eV off. The work and the dipole are unchecked. About a fifth of the library was added after this comparison: most of its magnets, ordered alloys and semimetals, every crystal of over 24 atoms, and those with Pr, Nd or a noble gas.", "properties": {"valence offset": {"bar": "missed, with a mean error in a change of 0.92 eV, against a bar of 0.35 and 1.76 for predicting no change", "least_change_taken_as_resolved": "0.95 eV"}, "conduction offset": {"bar": "missed, with a mean error in a change of 0.70 eV, against a bar of 0.35 and 1.42 for predicting no change", "least_change_taken_as_resolved": "0.95 eV"}}}, "known_limit": "Our DFT code often warns that a k-mesh, which is shifted off Γ, lacks the crystal's symmetry. For 107 bulk crystals with that warning, the HSE06 gaps were within 0.1 eV of VASP's. Its effect on the slabs is untested.", "warnings": ["Nothing tests how far the two crystals would react in time, or whether this interface could be grown. Other faces, endings or oxygen contents can give very different values."], "caution": "Some of these results are doubtful; see the notes after them.", "substrate": {"formula": "Ta3N5", "space_group": "Cmcm", "lattice_lengths_A": [3.874, 10.24, 10.272], "face": "(110)", "cells_in_the_ending": 1, "outer_planes_before_relaxing": "N₃, Ta₃ at 0.6 Å, N₂ at 0.9 Å, N₂ at 1.3 Å", "on_the_relaxed_bare_face": "each element's outermost atom lies at a depth of 0.0 Å for N and 0.5 Å for Ta", "hse06_gap_eV": 2.24, "r2scan_rvv10_gap_without_spin_orbit_coupling_eV": 1.58, "spin_orbit_coupling_included": true, "bare_ionisation_energy_eV": 6.24, "bare_electron_affinity_eV": 4.01}, "film": {"formula": "ZnS", "space_group": "F-43m", "lattice_lengths_A": [5.37, 5.37, 5.37], "face": "(100)", "cells_in_the_ending": 2, "outer_planes_before_relaxing": "Zn, S₂ at 1.3 Å, Zn₂ at 2.7 Å", "on_the_relaxed_bare_face": "each element's outermost atom lies at a depth of 0.0 Å for Zn and 0.2 Å for S", "note": "The lattice lengths are the unstrained crystal's, and the bare levels the strained film's.", "hse06_gap_eV": 3.4, "r2scan_rvv10_gap_without_spin_orbit_coupling_eV": 2.7, "spin_orbit_coupling_included": true, "bare_ionisation_energy_eV": 6.27, "bare_electron_affinity_eV": 2.87}, "fit": "4 cells of ZnS(100) on 1 of Ta₃N₅(110), with [010] along [1-10], in 56.2 Å² and 168 atoms; the film is strained by +1.9% and −4.4% in the plane and +1.7% along its normal", "values": {"valence_offset_eV": 0.56, "conduction_offset_eV": 1.73, "work_of_separation_J_per_m2": 1.03, "shortest_distance_across_A": 1.97, "interface_dipole_eV": 0.59, "alignment": "staggered (type II), with the lower conduction edge in Ta₃N₅ and the higher valence edge in ZnS"}, "standard_errors": {}, "definitions": {"valence_offset_eV": "The film's valence edge less the substrate's.", "conduction_offset_eV": "The film's conduction edge less the substrate's.", "work_of_separation_J_per_m2": "The energy to part the interface into two relaxed slabs, with the film still strained.", "shortest_distance_across_A": "The shortest distance between an atom of the substrate and one of the film.", "interface_dipole_eV": "How far joining raises the film's levels against the substrate's, from where a common vacuum level puts them."}, "search": ["the learned potential PET-MAD, with D3's dispersion, relaxed 32 placings of 2 pairs of endings, and has a work of separation of 1.12 J/m² for this one", "Ta₃N₅ ends, before relaxing and in one cell of its face, in N₃, Ta₃ at 0.6 Å, N₂ at 0.9 Å, N₂ at 1.3 Å", "ZnS(100) is made neutral by a partly filled outer plane, and ends, before relaxing and in 2 cells of its face, in Zn, S₂ at 1.3 Å, Zn₂ at 2.7 Å"], "other_endings": ["in the same DFT with ZnS ending in S, Zn₂ at 1.3 Å, S₂ at 2.7 Å, which ranks 0.45 J/m² behind: valence offset −0.49 eV, conduction offset +0.68 eV, dipole +1.36 eV and work of separation 0.87 J/m², with a bare ionisation energy of 8.09 eV for ZnS and Zn–N nearest across (its joined cell's furthest atom, of Zn, moved 2.00 Å; less sure, for a rearranged joined cell)"], "bonding": "shortest distance across 1.97 Å (Zn–N, the film's atom first); contacts within 1.17 times their covalent radii and 0.7 Å of both atoms' shortest: Zn–N 3.6 per nm² at 1.97–2.04 Å, S–Ta 5.3 per nm² at 2.72–3.10 Å", "structure": {"cell_A": [[5.474, 0.0, 0.0], [0.0, 10.272, 0.0], [0.0, 0.0, 56.0]], "symbols": "N N N Ta Ta Ta N N N N Ta Ta Ta N N N N N N Ta Ta Ta N N N N Ta Ta Ta N N N N N N Ta Ta Ta N N N N Ta Ta Ta N N N N N N Ta Ta Ta N N N N Ta Ta Ta N N N N N N Ta Ta Ta N N N N Ta Ta Ta N N N N N N Ta Ta Ta N N N N Ta Ta Ta N N N N N N Ta Ta Ta N N N N Ta Ta Ta N N N Zn S S Zn Zn S S Zn Zn S S Zn Zn S S Zn Zn S S Zn Zn S S Zn Zn S S Zn Zn S S Zn Zn S S Zn Zn S S Zn Zn S S Zn Zn S S Zn Zn S S Zn Zn S S Zn", "substrate_atoms": 112, "positions_from_the_learned_potential_A": [[0.02, 9.51, 6.64], [0.02, 5.9, 6.63], [0.72, 2.57, 6.94], [0.86, 7.7, 7.17], [1.36, 4.5, 7.36], [1.37, 0.64, 7.36], [2.43, 9.01, 7.47], [2.42, 6.4, 7.48], [3.3, 1.21, 7.84], [3.3, 3.93, 7.83], [4.07, 5.76, 8.11], [4.07, 9.65, 8.12], [4.64, 2.57, 8.39], [5.16, 7.7, 8.66], [0.37, 0.75, 8.92], [0.37, 4.38, 8.92], [3.91, 9.51, 10.23], [3.91, 5.9, 10.23], [4.57, 2.57, 10.48], [4.96, 7.7, 10.69], [0.09, 4.53, 10.92], [0.09, 0.61, 10.92], [0.92, 9.05, 11.27], [0.92, 6.36, 11.27], [1.83, 1.22, 11.54], [1.83, 3.91, 11.54], [2.66, 5.75, 11.85], [2.66, 9.66, 11.85], [3.27, 2.57, 12.08], [3.65, 7.7, 12.22], [4.33, 0.76, 12.48], [4.33, 4.38, 12.48], [2.53, 9.52, 13.87], [2.53, 5.89, 13.87], [3.21, 2.57, 14.13], [3.6, 7.7, 14.28], [4.2, 4.52, 14.5], [4.2, 0.62, 14.5], [5.03, 9.05, 14.82], [5.03, 6.36, 14.82], [0.46, 1.22, 15.16], [0.46, 3.91, 15.16], [1.29, 5.75, 15.47], [1.29, 9.66, 15.47], [1.89, 2.57, 15.7], [2.28, 7.7, 15.85], [2.96, 0.76, 16.11], [2.96, 4.38, 16.11], [1.16, 9.52, 17.5], [1.16, 5.89, 17.5], [1.84, 2.57, 17.75], [2.23, 7.7, 17.9], [2.83, 4.52, 18.13], [2.83, 0.62, 18.13], [3.66, 9.05, 18.44], [3.66, 6.36, 18.44], [4.56, 1.22, 18.78], [4.56, 3.91, 18.78], [5.39, 5.75, 19.1], [5.39, 9.66, 19.1], [0.52, 2.57, 19.33], [0.91, 7.7, 19.47], [1.59, 0.76, 19.73], [1.59, 4.38, 19.73], [5.26, 9.52, 21.12], [5.26, 5.89, 21.12], [0.47, 2.57, 21.38], [0.86, 7.7, 21.52], [1.46, 4.52, 21.75], [1.46, 0.62, 21.75], [2.29, 9.05, 22.07], [2.29, 6.36, 22.07], [3.19, 1.22, 22.41], [3.19, 3.91, 22.41], [4.02, 5.75, 22.72], [4.02, 9.66, 22.72], [4.63, 2.57, 22.95], [5.01, 7.7, 23.09], [0.22, 0.76, 23.35], [0.22, 4.38, 23.35], [3.89, 9.52, 24.74], [3.89, 5.89, 24.74], [4.58, 2.57, 25.0], [4.96, 7.7, 25.15], [0.09, 4.52, 25.38], [0.09, 0.62, 25.38], [0.93, 9.05, 25.66], [0.92, 6.36, 25.65], [1.82, 1.23, 26.02], [1.82, 3.91, 26.0], [2.64, 5.75, 26.3], [2.65, 9.66, 26.33], [3.27, 2.56, 26.56], [3.66, 7.69, 26.74], [4.33, 0.78, 26.99], [4.32, 4.38, 26.99], [2.42, 9.5, 28.32], [2.4, 5.87, 28.29], [3.12, 2.58, 28.66], [3.53, 7.7, 28.79], [4.22, 4.46, 29.02], [4.25, 0.6, 29.05], [4.99, 9.04, 29.27], [4.85, 6.3, 29.58], [0.38, 1.24, 29.89], [0.47, 3.84, 29.55], [1.37, 5.74, 29.89], [1.37, 9.55, 29.94], [1.96, 2.59, 30.23], [2.0, 7.66, 30.19], [2.87, 0.63, 30.53], [2.85, 4.49, 30.6], [4.41, 8.7, 49.37], [2.9, 7.24, 49.15], [0.45, 5.02, 49.15], [1.67, 8.7, 47.76], [4.41, 6.13, 47.72], [0.3, 7.43, 46.36], [3.05, 4.82, 46.36], [4.41, 8.7, 44.98], [1.67, 6.13, 45.01], [3.04, 7.41, 43.64], [0.3, 4.84, 43.64], [1.67, 3.56, 42.28], [4.41, 6.13, 42.28], [0.3, 7.41, 40.91], [3.04, 4.84, 40.91], [4.41, 8.69, 39.55], [1.67, 6.13, 39.55], [3.04, 7.41, 38.18], [0.3, 4.84, 38.18], [1.66, 3.54, 36.79], [4.39, 6.11, 36.83], [0.35, 7.38, 35.55], [3.03, 4.85, 35.45], [4.44, 3.67, 34.03], [1.66, 6.17, 34.09], [3.01, 7.49, 32.84], [0.38, 4.87, 32.64], [4.0, 5.82, 31.73], [4.41, 3.56, 49.37], [2.9, 2.11, 49.15], [0.45, 10.15, 49.15], [1.67, 3.56, 47.76], [4.41, 0.99, 47.72], [0.3, 2.29, 46.36], [3.05, 9.96, 46.36], [4.41, 3.56, 44.98], [1.67, 0.99, 45.01], [3.04, 2.27, 43.64], [0.3, 9.98, 43.64], [1.67, 8.69, 42.28], [4.41, 0.99, 42.28], [0.3, 2.27, 40.91], [3.04, 9.98, 40.91], [4.41, 3.56, 39.55], [1.67, 0.99, 39.55], [3.04, 2.27, 38.18], [0.3, 9.98, 38.18], [1.72, 8.73, 36.81], [4.4, 1.0, 36.8], [0.26, 2.28, 35.4], [3.07, 9.99, 35.41], [4.49, 8.56, 34.13], [1.62, 0.95, 34.06], [2.85, 2.45, 32.76], [0.4, 9.81, 32.65], [4.12, 0.73, 32.05]], "relaxed_positions_A": [[0.02, 9.51, 6.64], [0.02, 5.9, 6.63], [0.72, 2.57, 6.94], [0.86, 7.7, 7.17], [1.36, 4.5, 7.36], [1.37, 0.64, 7.36], [2.43, 9.01, 7.47], [2.42, 6.4, 7.48], [3.3, 1.21, 7.84], [3.3, 3.93, 7.83], [4.07, 5.76, 8.11], [4.07, 9.65, 8.12], [4.64, 2.57, 8.39], [5.16, 7.7, 8.66], [0.37, 0.75, 8.92], [0.37, 4.38, 8.92], [3.91, 9.51, 10.23], [3.91, 5.9, 10.23], [4.57, 2.57, 10.48], [4.96, 7.7, 10.69], [0.09, 4.53, 10.92], [0.09, 0.61, 10.92], [0.92, 9.05, 11.27], [0.92, 6.36, 11.27], [1.83, 1.22, 11.54], [1.83, 3.91, 11.54], [2.66, 5.75, 11.85], [2.66, 9.66, 11.85], [3.27, 2.57, 12.08], [3.65, 7.7, 12.22], [4.33, 0.76, 12.48], [4.33, 4.38, 12.48], [2.53, 9.52, 13.87], [2.53, 5.89, 13.87], [3.21, 2.57, 14.13], [3.6, 7.7, 14.28], [4.2, 4.52, 14.5], [4.2, 0.62, 14.5], [5.03, 9.05, 14.82], [5.03, 6.36, 14.82], [0.46, 1.22, 15.16], [0.46, 3.91, 15.16], [1.29, 5.75, 15.47], [1.29, 9.66, 15.47], [1.89, 2.57, 15.7], [2.28, 7.7, 15.85], [2.96, 0.76, 16.11], [2.96, 4.38, 16.11], [1.16, 9.52, 17.5], [1.16, 5.89, 17.5], [1.84, 2.57, 17.75], [2.23, 7.7, 17.9], [2.83, 4.52, 18.13], [2.83, 0.62, 18.13], [3.66, 9.05, 18.44], [3.66, 6.36, 18.44], [4.56, 1.22, 18.78], [4.56, 3.91, 18.78], [5.39, 5.75, 19.1], [5.39, 9.66, 19.1], [0.52, 2.57, 19.33], [0.91, 7.7, 19.47], [1.59, 0.76, 19.73], [1.59, 4.38, 19.73], [5.26, 9.52, 21.12], [5.26, 5.89, 21.12], [0.47, 2.57, 21.38], [0.86, 7.7, 21.52], [1.46, 4.52, 21.75], [1.46, 0.62, 21.75], [2.29, 9.05, 22.07], [2.29, 6.36, 22.07], [3.19, 1.22, 22.41], [3.19, 3.91, 22.41], [4.02, 5.75, 22.72], [4.02, 9.66, 22.72], [4.63, 2.57, 22.95], [5.01, 7.7, 23.09], [0.22, 0.76, 23.35], [0.22, 4.38, 23.35], [3.89, 9.52, 24.74], [3.89, 5.89, 24.74], [4.58, 2.57, 25.0], [4.96, 7.7, 25.15], [0.09, 4.52, 25.38], [0.09, 0.62, 25.38], [0.92, 9.05, 25.67], [0.92, 6.36, 25.67], [1.82, 1.23, 26.02], [1.82, 3.91, 26.0], [2.65, 5.74, 26.31], [2.65, 9.67, 26.33], [3.27, 2.56, 26.58], [3.64, 7.69, 26.72], [4.33, 0.78, 26.99], [4.32, 4.37, 26.98], [2.44, 9.53, 28.32], [2.44, 5.85, 28.3], [3.14, 2.59, 28.66], [3.55, 7.71, 28.77], [4.24, 4.5, 29.02], [4.25, 0.6, 29.05], [5.01, 9.04, 29.28], [4.91, 6.33, 29.5], [0.41, 1.26, 29.83], [0.5, 3.86, 29.55], [1.38, 5.76, 29.89], [1.38, 9.57, 29.93], [1.99, 2.6, 30.23], [2.06, 7.68, 30.17], [2.89, 0.65, 30.54], [2.9, 4.49, 30.61], [4.41, 8.69, 49.41], [2.89, 7.24, 49.19], [0.45, 5.01, 49.2], [1.67, 8.69, 47.81], [4.4, 6.12, 47.76], [0.29, 7.42, 46.41], [3.04, 4.82, 46.41], [4.4, 8.69, 45.03], [1.67, 6.12, 45.05], [3.04, 7.4, 43.69], [0.3, 4.84, 43.69], [1.67, 3.55, 42.32], [4.4, 6.12, 42.32], [0.3, 7.4, 40.96], [3.04, 4.84, 40.96], [4.4, 8.69, 39.59], [1.67, 6.12, 39.59], [3.04, 7.4, 38.23], [0.3, 4.84, 38.23], [1.66, 3.53, 36.85], [4.38, 6.1, 36.88], [0.33, 7.39, 35.6], [3.03, 4.84, 35.51], [4.43, 3.64, 34.11], [1.63, 6.15, 34.15], [3.0, 7.46, 32.88], [0.38, 4.84, 32.67], [3.94, 5.72, 31.86], [4.41, 3.56, 49.41], [2.89, 2.1, 49.19], [0.45, 10.15, 49.2], [1.67, 3.55, 47.81], [4.4, 0.99, 47.76], [0.29, 2.29, 46.41], [3.04, 9.95, 46.41], [4.4, 3.55, 45.03], [1.67, 0.98, 45.05], [3.04, 2.27, 43.69], [0.3, 9.97, 43.69], [1.67, 8.69, 42.32], [4.4, 0.98, 42.32], [0.3, 2.27, 40.96], [3.04, 9.97, 40.96], [4.4, 3.55, 39.59], [1.67, 0.98, 39.59], [3.04, 2.27, 38.23], [0.3, 9.97, 38.23], [1.71, 8.72, 36.87], [4.39, 0.98, 36.86], [0.26, 2.26, 35.46], [3.06, 9.98, 35.45], [4.48, 8.55, 34.17], [1.59, 0.93, 34.1], [2.82, 2.45, 32.81], [0.39, 9.8, 32.65], [4.1, 0.73, 32.1]], "largest_force_eV_per_A": 0.078}, "notes_on_the_results": {"warnings": ["ZnS's bare levels, and so the dipole, are those of its partly filled plane, and may be far from a real surface's. So may the line-up, where the crystals hardly bond."]}, "run_times": ["structure search with the learned potential PET-MAD and D3 (168 atoms): 435 s on 16 vCPUs (AMD EPYC).", "r²SCAN+rVV10 potentials and edges of a bulk crystal in our DFT code, 2 runs (2 to 16 atoms): 4 to 6 s each on 16 vCPUs (AMD EPYC).", "HSE06 band edges of a bulk crystal in our DFT code, 2 runs (2 to 16 atoms): 9 to 13 s each on 16 vCPUs (AMD EPYC, Intel Xeon).", "r²SCAN+rVV10 relaxation of a slab in our DFT code, 5 runs (56 to 168 atoms): 22 to 676 s each on 16 vCPUs (AMD EPYC, Intel Xeon).", "r²SCAN+rVV10 single point of a slab in our DFT code, 5 runs (56 to 168 atoms): 16 to 216 s each on 16 vCPUs (AMD EPYC, Intel Xeon)."]}